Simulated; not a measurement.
{"property": "nucleation of a metal on a surface: a small cluster, flat against heaped", "metal": "Zn", "atoms": 2, "substrate": "bare TiC(100)", "series": ["Zn clusters on bare TiC(100), by the number of atoms", "Clusters of 2 atoms on bare TiC(100), by the metal", "Clusters of 2 Zn atoms, by the substrate"], "slab": "The slab was cut from the bulk crystal, with 4 atomic layers. The lowest 2 are held at the bulk's places. Its cell has 104 atoms. ", "method": "Plane-wave PAW DFT, with a dipole correction, a 3×3 k-mesh and 0.15 eV of Gaussian smearing, from which the energies are extrapolated to none. r²SCAN+rVV10 (cutoff 450 eV) chose the structures. RPBE (420 eV) and PBEsol (420 eV) relaxed those again wherever they give a value, with no wider search. All are on r²SCAN+rVV10's lattice. In the DFT code each final energy had a search for lower electronic states with collinear spins, which doesn't try every magnetic order. There is no spin–orbit, zero-point or thermal term, and no vibrations were calculated. The free atom is in each method's lowest state, which needn't be the real atom's.", "search": "The learned potentials PET-MAD-S v1.6.0 and PET-OMat-S v1.0.0 (with D3) and a third one relaxed 350 random, grown and altered starts, and any that split or came within 4.3 Å of its periodic image was dropped. r²SCAN+rVV10 at 450 eV on a 2×2 k-mesh shifted off Γ began to relax 12 of their low structures, and went on with 3, of which 2 had the full settings. A potential also chose some of the relaxations' steps, but every structure here ends on DFT's own forces (at most 0.06 eV/Å, or 0.08 in the other relaxed methods).", "definitions": "A cluster is heaped if an atom sits on top of others, or stands over 1.2 Å above one and clearly further from the slab, so an upright one counts. Any other is called flat, and can be tilted, puckered or even three-dimensional. Either may be a saddle. One under which a bond of the slab has parted counts apart, as reacted. Reactions, alloying and defects weren't searched for. But for their difference, the energies are of the lower of flat and heaped, and a positive binding is a gain.", "known_errors": "This method missed our own marks against measurements. In r²SCAN+rVV10, dimers' binding on metals had a median error of 47% (0.09 eV; always guessing the measured median gives 34%), too strong in 6 of 14, with the right sign in 10 of 11 changes over 0.1 eV. Lone atoms' binding, nearly all on metals, had a median error of 26% (0.53 eV; always guessing the measured median gives 15%), too strong in 21 of 26, with the right sign in 48 of 62 changes over 0.1 eV. Whether the flat cluster of six is the lower gave the observed wetting in 50 of 59 pairs, and wrongly said 'wets' in 9 and 'does not wet' in 0, while guessing that metals alone are wetted gets 50. No nitride, silica or passivated face was among these. A search of twice the effort from another seed, on 25 random pairs of this sort, ended over 0.1 eV lower for 8 of 129 structures and as much higher for 1 (by at most 1.2 eV, or 11% of that one's binding against free atoms). It found 6 forms that the first hadn't, and missed 3. With a denser mesh (and a metal one layer thicker) or a wider sheet, the binding per atom of 12 clusters of four against free atoms moved by at most 0.09 eV (2%). Heaped less flat moved by at most 0.11 eV (10% of its mean size), but for one case whose new search missed the lowest heap, by 2.0 eV.", "energies_eV": {"heaped less flat, for the whole cluster (positive if flat is lower)": {"r²SCAN+rVV10": 0.71, "RPBE": 0.18, "PBEsol": 0.77}, "binding per atom, against lone adatoms": {"r²SCAN+rVV10": 0.53, "RPBE": 0.07, "PBEsol": 0.5}, "binding of the last atom, against a lone adatom": {"r²SCAN+rVV10": 1.07, "RPBE": 0.15, "PBEsol": 0.99}, "energy per atom over the bulk metal": {"r²SCAN+rVV10": 0.73, "RPBE": 0.62, "PBEsol": 0.7}, "binding per atom, against free atoms": {"r²SCAN+rVV10": 0.96, "RPBE": 0.12, "PBEsol": 0.88}}, "agreement_on_the_sign": {"heaped less flat, for the whole cluster (positive if flat is lower)": "all 3 methods agree", "binding per atom, against lone adatoms": "all 3 methods agree"}, "structures_in_r²SCAN+rVV10": {"surface_cell_ang": [[11.02, 0.0], [0.0, 11.02]], "flat": {"shape": "a line", "raised_atoms": 0, "distances_between_neighbours_ang": [2.34], "each_atom's_nearest_in_the_slab_ang": ["C 1.97", "C 1.97"], "heights_over_the_clean_slab's_highest_atom_but_H_ang": [2.02, 2.02], "largest_move_of_a_slab_atom_but_H_ang": 0.1, "bader_charge_e": 0.57, "atoms'_Hirshfeld_moments_muB": [0.0, 0.0], "moment_of_the_cell_muB": 0.0, "work_function_eV": 4.1, "binding_within_the_cluster_lifted_off_and_frozen_eV": -0.21, "binding_of_that_frozen_cluster_to_the_slab_eV": 2.13, "distance_to_its_periodic_image_ang": 9.2, "atoms_from_its_middle_ang": ["Zn -0.65 -0.97 0.00", "Zn 0.65 0.97 0.00"], "nearest_slab_atoms_ang": ["C 0.88 1.31 -1.93", "C -0.87 -1.32 -1.93", "Ti -1.33 0.89 -2.14", "Ti 1.34 -0.89 -2.14", "Ti 0.43 3.42 -2.12", "Ti -0.42 -3.43 -2.12", "Ti -3.00 -1.71 -2.12", "Ti 3.00 1.71 -2.12"]}, "heaped": {"shape": "a line", "raised_atoms": 1, "distances_between_neighbours_ang": [2.46], "each_atom's_nearest_in_the_slab_ang": ["C 1.95", "C 4.41"], "heights_over_the_clean_slab's_highest_atom_but_H_ang": [2.03, 4.49], "largest_move_of_a_slab_atom_but_H_ang": 0.08, "bader_charge_e": 0.37, "atoms'_Hirshfeld_moments_muB": [-0.2, -0.6], "moment_of_the_cell_muB": -1.0, "work_function_eV": 4.14, "binding_within_the_cluster_lifted_off_and_frozen_eV": -0.08, "binding_of_that_frozen_cluster_to_the_slab_eV": 1.29, "distance_to_its_periodic_image_ang": 11.0, "atoms_from_its_middle_ang": ["Zn 0.01 0.00 -1.23", "Zn -0.01 0.00 1.23"], "nearest_slab_atoms_ang": ["C 0.01 0.00 -3.18", "Ti -2.14 -0.43 -3.37", "Ti -0.42 2.16 -3.37", "Ti 0.44 -2.15 -3.37", "Ti 2.17 0.43 -3.37"]}}, "lone_adatom": {"binding_against_the_free_atom_eV": {"r²SCAN+rVV10": 0.42, "RPBE": 0.04, "PBEsol": 0.38}, "in_r²SCAN+rVV10": {"each_atom's_nearest_in_the_slab_ang": ["Ti 2.81"], "heights_over_the_clean_slab's_highest_atom_but_H_ang": [2.73], "largest_move_of_a_slab_atom_but_H_ang": 0.02, "bader_charge_e": 0.02, "atoms'_Hirshfeld_moments_muB": [0.0], "moment_of_the_cell_muB": 0.0, "work_function_eV": 4.38}}, "free_atom's_unpaired_electrons": {"r²SCAN+rVV10": 0.0, "RPBE": 0.0, "PBEsol": 0.0}, "bulk_metal_cohesive_energy_eV": {"r²SCAN+rVV10": 1.69, "RPBE": 0.74, "PBEsol": 1.58}, "clean_slab_in_r²SCAN+rVV10": {"work_function_eV": 4.5}, "run_times": ["relaxations with a learned potential, and not DFT, 6 runs (105 to 106 atoms): 1 to 10 s each on one shared H100.", "search for a cluster's structures on the learned potential PET-MAD-S v1.6.0, 2 runs (105 to 106 atoms): 179 to 381 s each on 8 vCPUs (AMD EPYC).", "search for a cluster's structures on the learned potential PET-OMat-S v1.0.0, 2 runs (105 to 106 atoms): 126 to 368 s each on 8 vCPUs (AMD EPYC).", "r²SCAN+rVV10 points of a first look at a cluster, in the DFT code, 7 runs (105 to 106 atoms): 11 to 19 s each on one H100.", "r²SCAN+rVV10 points of a first look at a cluster (first steps chosen on PET-MAD-S v1.6.0, corrected to them), in the DFT code, 6 runs (105 to 106 atoms): 18 s each on one H100.", "r²SCAN+rVV10 points of a first look at a cluster (first steps chosen on PET-OMat-S v1.0.0, corrected to them), in the DFT code, 6 runs (105 to 106 atoms): 16 to 18 s each on one H100.", "r²SCAN+rVV10 points that relax a cluster (first steps chosen on PET-OMat-S v1.0.0, corrected to them), in the DFT code (106 atoms): 19 s on one H100.", "r²SCAN+rVV10 points that relax a cluster, with the search for lower states (first steps chosen on PET-MAD-S v1.6.0, corrected to them), in the DFT code, 2 runs (106 atoms): 54 to 85 s each on one H100.", "RPBE points that relax a cluster, with the search for lower states (first steps chosen on PET-MAD-S v1.6.0, corrected to them), in the DFT code, 2 runs (106 atoms): 41 to 43 s each on one H100.", "PBEsol points that relax a cluster, with the search for lower states (first steps chosen on PET-MAD-S v1.6.0, corrected to them), in the DFT code, 2 runs (106 atoms): 37 to 39 s each on one H100.", "r²SCAN+rVV10 single points of a cluster lifted off its slab, with the search for lower states, in the DFT code, 2 runs (2 atoms): 9 to 16 s each on one H100.", "r²SCAN+rVV10 relaxation of a clean slab (104 atoms): 403 s on 16 vCPUs (AMD EPYC).", "test of whether clusters break a slab's bonds, on the learned potential PET-MAD-S v1.6.0 (108 atoms): 94 s on 4 vCPUs (AMD EPYC).", "test of whether clusters break a slab's bonds, on the learned potential PET-OMat-S v1.0.0 (108 atoms): 72 s on 4 vCPUs (AMD EPYC).", "drawing of a cluster's random starts, 14 runs (105 to 110 atoms): 2 to 5 s each on 4 vCPUs (AMD EPYC).", "r²SCAN+rVV10 points that relax a cluster, with the search for lower states, in the DFT code (105 atoms): 33 s on one H100.", "r²SCAN+rVV10 points that relax a cluster, with the search for lower states (first steps chosen on PET-OMat-S v1.0.0, corrected to them), in the DFT code (105 atoms): 68 s on one H100.", "RPBE relaxation of a clean slab, 2 runs (104 atoms): 24 to 392 s each on 16 vCPUs (AMD EPYC).", "RPBE points that relax a cluster, with the search for lower states, in the DFT code (105 atoms): 28 s on one H100.", "PBEsol relaxation of a clean slab, 2 runs (104 atoms): 23 to 453 s each on 16 vCPUs (AMD EPYC).", "PBEsol points that relax a cluster, with the search for lower states, in the DFT code (105 atoms): 23 s on one H100.", "r²SCAN+rVV10 single point of a clean slab, with the search for lower states, in the DFT code (104 atoms): 398 s on 16 vCPUs (AMD EPYC).", "r²SCAN+rVV10 states of a free atom in the DFT code (1 atoms): 23 s on 8 vCPUs (AMD EPYC).", "r²SCAN+rVV10 relaxation of a bulk metal in the DFT code (2 atoms): 10 s on 8 vCPUs (AMD EPYC).", "RPBE single point of a clean slab, with the search for lower states, in the DFT code (104 atoms): 231 s on 16 vCPUs (AMD EPYC).", "RPBE states of a free atom in the DFT code (1 atoms): 7 s on 8 vCPUs (AMD EPYC).", "RPBE relaxation of a bulk metal in the DFT code (2 atoms): 8 s on 8 vCPUs (AMD EPYC).", "PBEsol single point of a clean slab, with the search for lower states, in the DFT code (104 atoms): 243 s on 16 vCPUs (AMD EPYC).", "PBEsol states of a free atom in the DFT code (1 atoms): 11 s on 8 vCPUs (AMD EPYC).", "PBEsol relaxation of a bulk metal in the DFT code (2 atoms): 8 s on 8 vCPUs (AMD EPYC)."]}